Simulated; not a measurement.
{"material": "Pa-3 PtP₂(110) on F-43m GaN(110)", "family": "junctions of semiconductors and insulators", "design": {"substrate": "GaN F-43m", "film": "PtP2", "fit": 1}, "method": "One abrupt interface between two stoichiometric slabs in vacuum, at 0 K, with the film strained to the substrate. Indices are on the axes of each space group's standard setting. Each crystal was relaxed beforehand in r²SCAN+rVV10 in VASP. The learned potential PET-MAD ranked its faces and endings, and with D3 chose the arrangement, and but for magnetic metals and some other magnets set the film's thinning and inner displacements and each slab's far face, which DFT holds as they are. r²SCAN+rVV10 in our DFT code (PAW, 480 eV, dipole correction) relaxed up to 6 Å on each side of the interface, and the same atoms of each slab alone, for up to three pairs of endings. The values are those of the pair with the highest work of separation less the cost of its two cuts, which is the potential's less what the bare slabs gain in DFT. Band edges are those of the unstrained bulk crystals in HSE06, plus any spin–orbit shift from r²SCAN in VASP, lined up by the atoms' potentials in each slab's middle, and followed to the interface along any field there.", "check_against_measurements": {"summary": "The valence offsets were compared with published measurements on 103 pairs, whatever face was measured, and the conduction offsets on 40, many of them derived from measured gaps. They were 0.91 and 0.93 eV off (root mean square). Half of the valence offsets were within 0.38 eV, but 19 missed by over 1 eV, and the worst by 3.9 eV. Sorted afterwards, those with a face that is said to be made neutral by a partly filled plane, or with a warning of a field, did no better than predicting no change, and those with a gap of over 6 eV were about 1.2 eV off. The work and the dipole are unchecked. About a fifth of the library was added after this comparison: most of its magnets, ordered alloys and semimetals, every crystal of over 24 atoms, and those with Pr, Nd or a noble gas.", "properties": {"valence offset": {"bar": "missed, with a mean error in a change of 0.92 eV, against a bar of 0.35 and 1.76 for predicting no change", "least_change_taken_as_resolved": "0.95 eV"}, "conduction offset": {"bar": "missed, with a mean error in a change of 0.70 eV, against a bar of 0.35 and 1.42 for predicting no change", "least_change_taken_as_resolved": "0.95 eV"}}}, "known_limit": "Our DFT code often warns that a k-mesh, which is shifted off Γ, lacks the crystal's symmetry. For 107 bulk crystals with that warning, the HSE06 gaps were within 0.1 eV of VASP's. Its effect on the slabs is untested.", "warnings": ["Nothing tests how far the two crystals would react in time, or whether this interface could be grown. Other faces, endings or oxygen contents can give very different values."], "caution": "Some of these results are doubtful; see the notes after them.", "substrate": {"formula": "GaN", "space_group": "F-43m", "lattice_lengths_A": [4.497, 4.497, 4.497], "face": "(110)", "cells_in_the_ending": 1, "outer_planes_before_relaxing": "GaN, GaN at 1.6 Å", "on_the_relaxed_bare_face": "each element's outermost atom lies at a depth of 0.0 Å for N and 0.2 Å for Ga", "hse06_gap_eV": 3.0, "r2scan_rvv10_gap_without_spin_orbit_coupling_eV": 2.14, "spin_orbit_coupling_included": true, "bare_ionisation_energy_eV": 6.66, "bare_electron_affinity_eV": 3.66}, "film": {"formula": "PtP2", "space_group": "Pa-3", "lattice_lengths_A": [5.713, 5.713, 5.713], "face": "(110)", "cells_in_the_ending": 1, "outer_planes_before_relaxing": "P, Pt₂P₂ at 0.9 Å, P₂ at 1.9 Å, Pt₂P₂ at 2.9 Å (the cut goes through a plane of P₂, and leaves it partly filled, with P)", "on_the_relaxed_bare_face": "each element's outermost atom lies at a depth of 0.0 Å for P and 1.1 Å for Pt", "note": "The lattice lengths are the unstrained crystal's, and the bare levels the strained film's.", "hse06_gap_eV": 1.76, "r2scan_rvv10_gap_without_spin_orbit_coupling_eV": 1.41, "spin_orbit_coupling_included": true, "bare_ionisation_energy_eV": 5.82, "bare_electron_affinity_eV": 4.06}, "fit": "1 cell of PtP₂(110) on 3 of GaN(110), with [001] along [1-1-2], in 42.9 Å² and 138 atoms; the film is strained by −3.6% and −3.6% in the plane and +2.5% along its normal", "values": {"valence_offset_eV": 1.37, "conduction_offset_eV": 0.13, "work_of_separation_J_per_m2": 2.02, "shortest_distance_across_A": 1.67, "interface_dipole_eV": 0.53, "alignment": "between types I and II, as the two conduction edges are nearly level"}, "standard_errors": {}, "definitions": {"valence_offset_eV": "The film's valence edge less the substrate's.", "conduction_offset_eV": "The film's conduction edge less the substrate's.", "work_of_separation_J_per_m2": "The energy to part the interface into two relaxed slabs, with the film still strained.", "shortest_distance_across_A": "The shortest distance between an atom of the substrate and one of the film.", "interface_dipole_eV": "How far joining raises the film's levels against the substrate's, from where a common vacuum level puts them."}, "search": ["the learned potential PET-MAD, with D3's dispersion, relaxed 32 placings, and has a work of separation of 2.13 J/m² for this one", "GaN ends, before relaxing and in one cell of its face, in GaN, GaN at 1.6 Å", "PtP₂ ends, before relaxing and in one cell of its face, in P, Pt₂P₂ at 0.9 Å, P₂ at 1.9 Å, Pt₂P₂ at 2.9 Å (the cut goes through a plane of P₂, and leaves it partly filled, with P)"], "other_endings": [], "bonding": "shortest distance across 1.67 Å (P–N, the film's atom first); contacts within 1.17 times their covalent radii and 0.7 Å of both atoms' shortest: P–N 2.3 per nm² at 1.67 Å, P–Ga 2.3 per nm² at 2.38 Å, Pt–Ga 4.7 per nm² at 2.44–2.69 Å", "structure": {"cell_A": [[3.18, 4.497, 0.0], [-6.359, 4.497, 0.0], [0.0, 0.0, 56.0]], "symbols": "Ga N Ga N Ga N Ga N Ga N Ga N Ga N Ga N Ga N Ga N Ga N Ga N Ga N Ga N Ga N Ga N Ga N Ga N Ga N Ga N Ga N Ga N Ga N Ga N Ga N Ga N Ga N Ga N Ga N Ga N Ga N Ga N Ga N Ga N Ga N Ga N P Pt Pt P P P P Pt Pt P P P P Pt Pt P P P P Pt Pt P P P P Pt Pt P P P P Pt Pt P P P P Pt Pt P P P P Pt Pt P P P P Pt Pt P P P P Pt Pt P P P P Pt Pt P P P", "substrate_atoms": 72, "positions_from_the_learned_potential_A": [[-1.59, 6.96, 7.6], [-3.18, 3.36, 7.37], [-3.18, 4.51, 8.93], [-1.59, 5.61, 8.97], [-1.59, 6.75, 10.58], [-3.18, 7.88, 10.56], [-3.18, 4.5, 12.15], [-1.59, 5.62, 12.15], [-1.59, 6.74, 13.74], [-3.18, 7.87, 13.74], [-0.0, 4.5, 15.33], [-1.59, 5.62, 15.33], [-1.59, 6.74, 16.92], [-3.18, 3.37, 16.92], [-3.18, 4.5, 18.51], [-1.59, 5.62, 18.51], [-1.59, 6.75, 20.08], [-3.18, 7.88, 20.11], [-3.19, 4.5, 21.63], [-1.6, 5.62, 21.67], [-1.62, 6.74, 23.28], [-3.18, 7.92, 23.31], [-3.17, 4.58, 24.61], [-1.61, 5.58, 24.78], [1.59, 2.47, 7.6], [-3.18, 7.86, 7.37], [0.0, 0.02, 8.93], [-4.77, 5.61, 8.97], [1.59, 2.26, 10.58], [0.0, 3.38, 10.56], [0.0, 0.0, 12.15], [-4.77, 5.62, 12.15], [1.59, 2.25, 13.74], [0.0, 3.37, 13.74], [-3.18, 4.5, 15.33], [-4.77, 5.62, 15.33], [1.59, 2.25, 16.92], [-3.18, 7.87, 16.92], [0.0, 0.0, 18.51], [-4.77, 5.62, 18.51], [1.59, 2.25, 20.1], [-0.0, 3.37, 20.1], [-6.34, 4.51, 21.69], [-4.76, 5.64, 21.71], [1.61, 2.28, 23.32], [0.01, 3.35, 23.25], [-6.29, 4.53, 24.9], [-4.72, 5.62, 24.88], [-1.59, 2.47, 7.6], [0.0, 3.36, 7.37], [0.0, 4.51, 8.93], [1.59, 5.61, 8.97], [-1.59, 2.26, 10.58], [-3.18, 3.38, 10.56], [-0.0, 4.5, 12.15], [-1.59, 1.12, 12.15], [-1.59, 2.25, 13.74], [-3.18, 3.37, 13.74], [3.18, 4.5, 15.33], [1.59, 5.62, 15.33], [-1.59, 2.25, 16.92], [-0.0, 3.37, 16.92], [-0.0, 4.5, 18.51], [-1.59, 1.12, 18.51], [-1.59, 2.25, 20.08], [-3.18, 3.36, 20.08], [-0.01, 4.5, 21.67], [1.59, 5.6, 21.67], [-1.58, 2.26, 23.19], [-3.19, 3.31, 23.21], [-0.1, 4.43, 24.85], [1.53, 5.65, 24.84], [-1.5, 6.94, 48.63], [-0.37, 3.44, 47.56], [-3.2, 5.62, 47.57], [-0.89, 1.21, 47.84], [0.1, 5.73, 47.58], [-4.61, 3.88, 46.9], [1.7, 2.75, 46.72], [-0.26, 6.8, 45.49], [2.9, 4.53, 45.74], [-2.2, 5.54, 45.52], [-1.49, 3.54, 45.59], [0.99, 1.8, 44.84], [1.01, 5.15, 44.46], [-3.46, 5.67, 43.55], [-0.24, 3.4, 43.57], [-3.99, 3.41, 43.51], [-2.94, 7.97, 43.59], [-1.51, 1.65, 42.66], [-1.51, 5.02, 42.39], [2.92, 4.53, 41.49], [-0.26, 6.78, 41.49], [0.94, 3.28, 41.49], [-4.64, 5.79, 41.49], [-2.19, 4.04, 40.59], [-2.19, 7.41, 40.31], [-0.26, 3.41, 39.42], [-3.44, 5.66, 39.42], [-0.79, 1.13, 39.42], [0.26, 5.69, 39.42], [-4.69, 3.9, 38.52], [1.67, 2.77, 38.24], [-0.26, 6.78, 37.34], [2.92, 4.53, 37.35], [-2.24, 5.53, 37.35], [-1.47, 3.54, 37.35], [0.99, 1.79, 36.45], [0.99, 5.17, 36.17], [-3.44, 5.66, 35.27], [-0.26, 3.41, 35.28], [-3.97, 3.37, 35.28], [-2.92, 7.94, 35.27], [-1.51, 1.65, 34.38], [-1.51, 5.02, 34.1], [2.92, 4.53, 33.2], [-0.26, 6.78, 33.21], [0.94, 3.28, 33.21], [-4.64, 5.79, 33.2], [-2.19, 4.04, 32.31], [-2.19, 7.41, 32.03], [-0.26, 3.4, 31.15], [-3.44, 5.66, 31.13], [-0.78, 1.12, 31.12], [0.27, 5.68, 31.15], [-4.69, 3.9, 30.24], [1.69, 2.78, 29.96], [-0.27, 6.77, 29.11], [2.94, 4.53, 29.03], [-2.25, 5.51, 29.04], [-1.48, 3.51, 29.14], [0.96, 1.83, 28.16], [0.95, 5.15, 27.87], [-3.48, 5.67, 27.04], [-0.32, 3.44, 27.09], [-3.84, 3.34, 27.01], [-2.87, 7.88, 26.94], [-1.84, 2.04, 26.25]], "relaxed_positions_A": [[-1.59, 6.96, 7.6], [-3.18, 3.36, 7.37], [-3.18, 4.51, 8.93], [-1.59, 5.61, 8.97], [-1.59, 6.75, 10.58], [-3.18, 7.88, 10.56], [-3.18, 4.5, 12.15], [-1.59, 5.62, 12.15], [-1.59, 6.74, 13.74], [-3.18, 7.87, 13.74], [0.0, 4.5, 15.33], [-1.59, 5.62, 15.33], [-1.59, 6.74, 16.92], [-3.18, 3.37, 16.92], [-3.18, 4.5, 18.51], [-1.59, 5.62, 18.51], [-1.6, 6.75, 20.09], [-3.18, 7.88, 20.11], [-3.2, 4.51, 21.63], [-1.62, 5.62, 21.67], [-1.64, 6.74, 23.29], [-3.21, 7.92, 23.32], [-3.19, 4.6, 24.58], [-1.64, 5.59, 24.79], [1.59, 2.47, 7.6], [-3.18, 7.86, 7.37], [0.0, 0.02, 8.93], [-4.77, 5.61, 8.97], [1.59, 2.26, 10.58], [0.0, 3.38, 10.56], [0.0, 0.0, 12.15], [-4.77, 5.62, 12.15], [1.59, 2.25, 13.74], [0.0, 3.37, 13.74], [-3.18, 4.5, 15.33], [-4.77, 5.62, 15.33], [1.59, 2.25, 16.92], [-3.18, 7.87, 16.92], [0.0, 0.0, 18.51], [-4.77, 5.62, 18.51], [1.58, 2.25, 20.1], [-0.01, 3.37, 20.1], [-6.36, 4.51, 21.7], [-4.78, 5.64, 21.7], [1.58, 2.28, 23.34], [-0.02, 3.37, 23.26], [-6.3, 4.52, 24.93], [-4.74, 5.6, 24.87], [-1.59, 2.47, 7.6], [0.0, 3.36, 7.37], [0.0, 4.51, 8.93], [1.59, 5.61, 8.97], [-1.59, 2.26, 10.58], [-3.18, 3.38, 10.56], [0.0, 4.5, 12.15], [-1.59, 1.12, 12.15], [-1.59, 2.25, 13.74], [-3.18, 3.37, 13.74], [3.18, 4.5, 15.33], [1.59, 5.62, 15.33], [-1.59, 2.25, 16.92], [0.0, 3.37, 16.92], [0.0, 4.5, 18.51], [-1.59, 1.12, 18.51], [-1.59, 2.25, 20.09], [-3.19, 3.36, 20.08], [-0.02, 4.5, 21.68], [1.58, 5.61, 21.67], [-1.59, 2.26, 23.21], [-3.2, 3.31, 23.2], [-0.13, 4.42, 24.91], [1.51, 5.65, 24.86], [-1.45, 6.9, 48.67], [-0.32, 3.41, 47.6], [-3.15, 5.59, 47.61], [-0.85, 1.17, 47.89], [0.14, 5.69, 47.63], [-4.56, 3.85, 46.95], [1.75, 2.71, 46.76], [-0.22, 6.77, 45.54], [2.94, 4.5, 45.79], [-2.16, 5.5, 45.56], [-1.45, 3.5, 45.63], [1.03, 1.76, 44.88], [1.06, 5.12, 44.5], [-3.42, 5.64, 43.59], [-0.2, 3.36, 43.61], [-3.95, 3.37, 43.56], [-2.9, 7.93, 43.63], [-1.46, 1.61, 42.7], [-1.46, 4.99, 42.43], [2.97, 4.5, 41.53], [-0.21, 6.75, 41.53], [0.99, 3.24, 41.53], [-4.6, 5.75, 41.53], [-2.15, 4.01, 40.63], [-2.15, 7.38, 40.36], [-0.22, 3.37, 39.46], [-3.39, 5.62, 39.46], [-0.74, 1.09, 39.46], [0.31, 5.66, 39.46], [-4.64, 3.86, 38.56], [1.72, 2.74, 38.29], [-0.21, 6.75, 37.39], [2.97, 4.5, 37.39], [-2.19, 5.49, 37.39], [-1.42, 3.5, 37.39], [1.03, 1.76, 36.49], [1.03, 5.13, 36.21], [-3.39, 5.62, 35.32], [-0.21, 3.37, 35.32], [-3.92, 3.34, 35.32], [-2.87, 7.9, 35.32], [-1.46, 1.61, 34.42], [-1.46, 4.99, 34.15], [2.97, 4.5, 33.25], [-0.21, 6.75, 33.25], [0.99, 3.24, 33.25], [-4.6, 5.75, 33.25], [-2.15, 4.01, 32.35], [-2.15, 7.38, 32.07], [-0.21, 3.37, 31.19], [-3.4, 5.63, 31.17], [-0.72, 1.08, 31.16], [0.31, 5.64, 31.19], [-4.64, 3.87, 30.28], [1.72, 2.73, 29.97], [-0.22, 6.74, 29.16], [3.0, 4.5, 29.07], [-2.18, 5.47, 29.07], [-1.42, 3.48, 29.17], [1.0, 1.78, 28.13], [0.98, 5.13, 27.89], [-3.38, 5.62, 27.06], [-0.27, 3.41, 27.12], [-3.78, 3.28, 27.05], [-2.82, 7.85, 26.99], [-1.79, 2.03, 26.28]], "largest_force_eV_per_A": 0.07}, "notes_on_the_results": {"warnings": ["Alone, the slab of PtP₂ has states deep in its gap, as a face that isn't fully reconstructed does. Its bare levels, the dipole and the work may therefore be far from a real surface's, and so may the line-up where the crystals hardly bond."]}, "run_times": ["structure search with the learned potential PET-MAD and D3 (138 atoms): 368 s on 16 vCPUs (AMD EPYC).", "r²SCAN+rVV10 potentials and edges of a bulk crystal in our DFT code, 2 runs (2 to 12 atoms): 4 to 6 s each on 16 vCPUs (AMD EPYC).", "HSE06 band edges of a bulk crystal in our DFT code, 2 runs (2 to 12 atoms): 4 to 7 s each on 16 vCPUs (AMD EPYC).", "r²SCAN+rVV10 relaxation of a slab in our DFT code, 3 runs (66 to 138 atoms): 44 to 458 s each on 16 vCPUs (AMD EPYC).", "r²SCAN+rVV10 single point of a slab in our DFT code, 3 runs (66 to 138 atoms): 48 to 263 s each on 16 vCPUs (AMD EPYC, Intel Xeon)."]}